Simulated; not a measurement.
{"formula": "Fr2SnP2", "space_group": "Ibam", "property": "Bader charges", "method": {"name": "r²SCAN+rVV10, with Bader's analysis of the density", "program": "our DFT code", "known_error": "In our tests on over 100 crystals, our DFT code's and VASP's mean charges of an element differed by 0.01 e in the median, and by about 0.3 e at most, in perchlorates, where our DFT code's match a calculation with all the electrons."}, "notes": ["A Bader charge is not an oxidation state: in a salt it's usually smaller, and in an alloy it also counts how the atoms share the space.", "Our own script averages the atoms' charges, and gives any maximum of the density on a bond between two like atoms of a non-metal or metalloid to those atoms.", "The values leave out spin–orbit coupling.", "The remaining notes are on the crystal's structure and ground state.", "Nearly all the compounds of Fr from which the hull is built are copies of like elements' compounds, so a missing competing phase is likelier than usual.", "The gap in r²SCAN+rVV10 is typically 20 to 30% too narrow, by our tests."], "values": {"mean_charges_e": {"Fr": 0.75, "Sn": 0.91, "P": -1.21}, "mean_basin_volumes_Å3": {"Fr": 45.3, "Sn": 20.8, "P": 39.2}}, "structure": {"cell": {"a": 7.689, "b": 14.634, "c": 6.767}, "sites": [["Fr", "8j", 0.1569, 0.3494, 0], ["Sn", "4a", 0, 0, 0.25], ["P", "8j", 0.1711, 0.0938, 0]], "relaxed_in": "r²SCAN+rVV10", "starting_structure": "a guess, made by putting other elements into another crystal's structure, with its cell estimated from like compounds, by learned potentials and a fit to DFT's volumes"}, "ground_state": {"method": "r²SCAN+rVV10", "program": "our DFT code", "energy_above_hull_meV_per_atom": 10, "magnetic_order": "none"}, "run_times": {"this_property": ["Our DFT code, r²SCAN+rVV10 single point with Bader charges (10 atoms, 120 k-points): 61 s on 4 vCPUs (Intel Xeon)."]}}